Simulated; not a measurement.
{"subject": "Diffusion of Ti in place of Al, with one Al vacancy, along the Σ3 (112)[1-10] symmetric tilt boundary of IrAl (CsCl type)", "series": ["Vacancies, alone or with a guest, diffusing along the Σ3 (112)[1-10] symmetric tilt boundary of IrAl (CsCl type), in which the moving element changes", "Diffusion of Ti in place of Al, with one Al vacancy, along grain boundaries of IrAl (CsCl type), in which the boundary changes"], "method": "Plane-wave PAW r²SCAN, at a cutoff of 570 eV, with no spin–orbit coupling, zero-point energy, tunnelling or entropy. The periodic cell has 160 sites and one defect, 9.9 Å from its images. Its size is fixed, as are the atoms at its second boundary, 12.4 Å away. The perfect crystal's cell has 128 sites, and meshes that are about as dense. A learned potential proposed the defect's forms and the hops between them, some of several atoms at once, within about 4.5 Å of the boundary. An optimiser of ours then relaxed on r²SCAN's forces the forms that might be lowest, and the forms and saddles of the lowest routes, aiming at 0.03 eV/Å, on 4 k-points and with a Gaussian smearing of 0.25 eV. Those runs had no spin. It passed by those of the host's hops that the potential, corrected by the case's DFT results, put about 0.3 eV or more under their route's top. Hops in which atoms pass from site to site in a ring round the cell, or that take an antisite about half its width from the rest of the defect, were left out. Each relaxed hop was traced from end to end, in steps that move no atom by more than about 1 Å, so a short one may have no points but its ends and its top. No frequencies were calculated. Each energy is a single point on 27 k-points, with a search for lower electronic states, extrapolated from a smearing of 0.15 eV. There the program solves a few k-points and interpolates to the rest, and the search's trials take a coarser mesh. The other methods are such single points on r²SCAN's deciding structures, on 27 k-points, scaled to their own volume of IrAl: PBEsol (330 eV, lengths × 0.9984) and RPBE (330 eV, lengths × 1.0128). Lengths, charges and moments are r²SCAN's. A route is a chain of hops that carries Ti on without end, at least partly along the named direction, and its migration barrier is its highest point over that defect's lowest form. A guest and its vacancy or extra atom travel together, within about half the cell's width, so routes on which they part are left out. Of the host's atoms only Al was sent from site to site, so forms and routes with antisites weren't sought, though any that turned up count. They could raise or lower the barrier. Each migration barrier counts from the lowest state in its own cell, so where the boundary binds the mover it can have a higher one than the crystal and still carry more.", "known_errors": "In random cases without a gap, a second search, twice as hard and on another potential, changed the easiest direction's value by 0.03 eV on average (2% of the mean value), and by over 0.1 eV in 4 of 32, and the other direction's by 0.02 eV on average (1% of the mean value), and by over 0.1 eV in 3 of 32. In tests, mostly of metals' grain boundaries, a new search in a cell of about twice the area changed the easiest direction's value by 0.15 eV on average (8% of the mean value), and by over 0.1 eV in 7 of 12, and the other direction's by 0.13 eV on average (6% of the mean value), and by over 0.1 eV in 3 of 11. One ordered boundary or interface at 0 K isn't a real one, which is more disordered and has many routes. Perfect IrAl is barely stable against vacancies, and in r²SCAN slightly unstable. ", "lab_check": "Too few measurements could be compared to pass or fail our migration barriers in conducting compounds. The mean error of r²SCAN was 1.56 eV for 3 loosely measured activation energies of guests in films of TiN (205% of their size, with all of ours too high). Such measurements disagree widely, and a film may have open gaps between its grains.", "clean_boundary": {"method": "r²SCAN", "crystal": "CsCl type", "sigma": 3, "disorientation_deg": 60.0, "energy_J_m2": 0.603, "excess_volume_A": 0.17, "work_of_separation_J_m2": 4.16, "roomiest_hole_radius_A": 1.9, "roomiest_hole_radius_in_the_bulk_A": 1.67, "repeat_in_coincidence_cells": 1, "found_by": "A search of 1,282 trials on interatomic potentials, ranked by the learned PET-MAD, varied the grains' slide, the boundary's number of atoms and its repeat, at the crystal's composition. r²SCAN relaxed the lowest candidates, and this is the lowest of those that ended soundly, or the simplest that ties with it."}, "in_the_perfect_crystal": [{"defect": "Ti in place of Al, with one Al vacancy", "searched": {"PET-MAD": {"starts": 20, "forms": 5, "paths": 4}, "r²SCAN": {"forms": 5, "paths": 1}}, "forms": [{"form": "A", "Ti": {"neighbours_A": {"Ir": [2.58, 2.6, 2.6, 2.6, 2.62, 2.62, 2.62, 2.64], "Al": [2.98, 2.98, 2.99, 3.03, 3.03, 3.03]}, "next_atom_beyond_those_A": 4.21, "Voronoi_volume_A3": 13.6, "from_the_nearest_Al_site_A": 0.04, "Bader_charge_e": 1.62}, "emptiest_Al_site_before_it_was_emptied": {"neighbours_A": {"Ir": [2.59, 2.59, 2.59, 2.59, 2.59, 2.59, 2.59, 2.59], "Al": [2.99, 2.99, 2.99, 2.99, 2.99, 2.99]}, "next_atom_beyond_those_A": 4.23, "Voronoi_volume_A3": 13.4}, "nearest_atom_to_that_site_now_A": 2.57, "Ti_to_that_A": 5.14, "over_the_lowest_form_eV": {"r²SCAN": 0.0}}, {"form": "B", "Ti": {"neighbours_A": {"Ir": [2.58, 2.58, 2.61, 2.61, 2.61, 2.61, 2.63, 2.63], "Al": [2.98, 2.99, 2.99, 2.99, 3.02, 3.02]}, "next_atom_beyond_those_A": 4.22, "Voronoi_volume_A3": 13.6, "from_the_nearest_Al_site_A": 0.03, "Bader_charge_e": 1.61}, "emptiest_Al_site_before_it_was_emptied": {"neighbours_A": {"Ir": [2.59, 2.59, 2.59, 2.59, 2.59, 2.59, 2.59, 2.59], "Al": [2.99, 2.99, 2.99, 2.99, 2.99, 2.99]}, "next_atom_beyond_those_A": 4.23, "Voronoi_volume_A3": 13.4}, "nearest_atom_to_that_site_now_A": 2.6, "Ti_to_that_A": 4.21, "over_the_lowest_form_eV": {"r²SCAN": 0.03}}, {"form": "C", "Ti": {"neighbours_A": {"Ir": [2.57, 2.57, 2.57, 2.57, 2.64, 2.64, 2.64, 2.65], "Al": [2.99, 2.99, 2.99, 2.99, 3.07]}, "next_atom_beyond_those_A": 4.15, "Voronoi_volume_A3": 13.9, "from_the_nearest_Al_site_A": 0.07, "Bader_charge_e": 1.6}, "emptiest_Al_site_before_it_was_emptied": {"neighbours_A": {"Ir": [2.59, 2.59, 2.59, 2.59, 2.59, 2.59, 2.59, 2.59], "Al": [2.99, 2.99, 2.99, 2.99, 2.99, 2.99]}, "next_atom_beyond_those_A": 4.23, "Voronoi_volume_A3": 13.4}, "nearest_atom_to_that_site_now_A": 2.59, "Ti_to_that_A": 2.93, "over_the_lowest_form_eV": {"r²SCAN": 0.05}}], "main_hops": [{"hop": 1, "between_forms": ["C", "C"], "atoms_that_move_A": [["Ti", 2.86]], "Ti_at_the_top": {"neighbours_A": {"Ir": [2.36, 2.36, 2.36, 2.36]}, "next_atom_beyond_those_A": 3.3, "Voronoi_volume_A3": 17.8, "Bader_charge_e": 1.53}, "top_over_its_two_ends_eV": {"r²SCAN": [3.62, 3.62]}, "top_over_the_lowest_form_eV": {"r²SCAN": 3.67}}], "lowest_route_in_any_direction": {"hops_in_a_repeat": 5, "repeat_A": 2.99, "highest_hop": 1, "migration_barrier_eV": {"r²SCAN": 3.67, "PBEsol": 3.59, "RPBE": 3.28}}}], "at_the_boundary": [{"defect": "Ti in place of Al, with one Al vacancy", "searched": {"PET-MAD": {"starts": 76, "forms": 56, "paths": 91}, "r²SCAN": {"forms": 11, "paths": 4, "further_tops_looked_at": 1}}, "forms": [{"form": "A", "Ti": {"height_A": 0.01, "neighbours_A": {"Ir": [2.57, 2.6, 2.65, 2.66, 2.66, 2.67, 2.68, 2.69], "Al": [3.01, 3.02, 3.03, 3.03, 3.07, 3.08]}, "next_atom_beyond_those_A": 4.2, "Voronoi_volume_A3": 14.3, "from_the_nearest_Al_site_A": 0.02, "Bader_charge_e": 1.62}, "emptiest_Al_site_before_it_was_emptied": {"height_A": 1.33, "neighbours_A": {"Ir": [2.58, 2.58, 2.58, 2.58, 2.61, 2.65, 2.65], "Al": [2.67, 2.95, 2.95, 2.98, 3.03, 3.03]}, "next_atom_beyond_those_A": 3.73, "Voronoi_volume_A3": 13.9}, "nearest_atom_to_that_site_now_A": 2.32, "Ti_to_that_A": 4.29, "over_the_lowest_form_eV": {"r²SCAN": 0.0}}, {"form": "B", "Ti": {"height_A": 0.95, "neighbours_A": {"Ir": [2.6, 2.6, 2.62, 2.62, 2.76, 2.76, 2.87], "Al": [2.92, 2.92, 3.1, 3.11]}, "next_atom_beyond_those_A": 3.26, "Voronoi_volume_A3": 16.8, "from_the_nearest_Al_site_A": 0.38, "Bader_charge_e": 1.63}, "emptiest_Al_site_before_it_was_emptied": {"height_A": 1.33, "neighbours_A": {"Ir": [2.58, 2.58, 2.58, 2.58, 2.61, 2.65, 2.65], "Al": [2.67, 2.95, 2.95, 2.98, 3.03, 3.03]}, "next_atom_beyond_those_A": 3.73, "Voronoi_volume_A3": 13.9}, "nearest_atom_to_that_site_now_A": 2.29, "Ti_to_that_A": 2.29, "over_the_lowest_form_eV": {"r²SCAN": 0.05}}, {"form": "C", "Ti": {"height_A": 0.05, "neighbours_A": {"Ir": [2.56, 2.6, 2.65, 2.66, 2.66, 2.67, 2.68, 2.7], "Al": [2.92, 2.99, 3.03, 3.06, 3.11]}, "next_atom_beyond_those_A": 4.12, "Voronoi_volume_A3": 14.5, "from_the_nearest_Al_site_A": 0.06, "Bader_charge_e": 1.61}, "emptiest_Al_site_before_it_was_emptied": {"height_A": 1.33, "neighbours_A": {"Ir": [2.58, 2.58, 2.58, 2.58, 2.61, 2.65, 2.65], "Al": [2.67, 2.95, 2.95, 2.98, 3.03, 3.03]}, "next_atom_beyond_those_A": 3.73, "Voronoi_volume_A3": 13.9}, "nearest_atom_to_that_site_now_A": 2.34, "Ti_to_that_A": 2.98, "over_the_lowest_form_eV": {"r²SCAN": 0.06}}, {"form": "D", "Ti": {"height_A": 0.06, "neighbours_A": {"Ir": [2.59, 2.59, 2.61, 2.61, 2.63, 2.69, 2.69, 2.72], "Al": [3.01, 3.02, 3.04, 3.04, 3.12]}, "next_atom_beyond_those_A": 4.19, "Voronoi_volume_A3": 14.5, "from_the_nearest_Al_site_A": 0.06, "Bader_charge_e": 1.61}, "emptiest_Al_site_before_it_was_emptied": {"height_A": 2.49, "neighbours_A": {"Ir": [2.55, 2.55, 2.58, 2.6, 2.62, 2.62, 2.63, 2.63], "Al": [2.95, 2.95, 3.01, 3.01, 3.02, 3.06]}, "next_atom_beyond_those_A": 4.23, "Voronoi_volume_A3": 13.5}, "nearest_atom_to_that_site_now_A": 2.53, "Ti_to_that_A": 3.01, "over_the_lowest_form_eV": {"r²SCAN": 0.43}}, {"form": "E", "Ti": {"height_A": 2.42, "neighbours_A": {"Ir": [2.55, 2.55, 2.57, 2.58, 2.64, 2.68, 2.68, 2.69], "Al": [2.96, 2.96, 3.0, 3.01, 3.1]}, "next_atom_beyond_those_A": 4.15, "Voronoi_volume_A3": 14.0, "from_the_nearest_Al_site_A": 0.08, "Bader_charge_e": 1.6}, "emptiest_Al_site_before_it_was_emptied": {"height_A": 0.0, "neighbours_A": {"Ir": [2.59, 2.59, 2.66, 2.66, 2.67, 2.67, 2.67, 2.67], "Al": [3.03, 3.03, 3.03, 3.03, 3.06, 3.06]}, "next_atom_beyond_those_A": 4.23, "Voronoi_volume_A3": 14.3}, "nearest_atom_to_that_site_now_A": 2.58, "Ti_to_that_A": 2.98, "over_the_lowest_form_eV": {"r²SCAN": 0.77}}, {"form": "F", "Ti": {"height_A": 1.26, "neighbours_A": {"Ir": [2.54, 2.57, 2.63, 2.65, 2.66, 2.66, 2.68], "Al": [2.66, 2.98, 2.99, 3.01, 3.08]}, "next_atom_beyond_those_A": 3.59, "Voronoi_volume_A3": 14.7, "from_the_nearest_Al_site_A": 0.13, "Bader_charge_e": 1.57}, "emptiest_Al_site_before_it_was_emptied": {"height_A": 0.0, "neighbours_A": {"Ir": [2.59, 2.59, 2.66, 2.66, 2.67, 2.67, 2.67, 2.67], "Al": [3.03, 3.03, 3.03, 3.03, 3.06, 3.06]}, "next_atom_beyond_those_A": 4.23, "Voronoi_volume_A3": 14.3}, "nearest_atom_to_that_site_now_A": 2.59, "Ti_to_that_A": 2.91, "over_the_lowest_form_eV": {"r²SCAN": 0.96}}], "main_hops": [{"hop": 1, "between_forms": ["C", "F"], "atoms_that_move_A": [["Ti", 2.86]], "Ti_at_the_top": {"height_A": 0.61, "neighbours_A": {"Ir": [2.38, 2.38, 2.46, 2.75], "Al": [2.56]}, "next_atom_beyond_those_A": 3.14, "Voronoi_volume_A3": 18.1, "Bader_charge_e": 1.49}, "top_over_its_two_ends_eV": {"r²SCAN": [2.76, 1.86]}, "top_over_the_lowest_form_eV": {"r²SCAN": 2.82}}, {"hop": 2, "between_forms": ["D", "E"], "atoms_that_move_A": [["Ti", 2.93]], "Ti_at_the_top": {"height_A": 1.14, "neighbours_A": {"Ir": [2.32, 2.38, 2.38, 2.5]}, "next_atom_beyond_those_A": 3.1, "Voronoi_volume_A3": 18.3, "Bader_charge_e": 1.54}, "top_over_its_two_ends_eV": {"r²SCAN": [3.3, 2.96]}, "top_over_the_lowest_form_eV": {"r²SCAN": 3.73}}], "lowest_route_along_[1-10]": {"hops_in_a_repeat": 6, "repeat_A": {"[1-10]": 4.23, "[11-1]": 0.0}, "highest_hop": 1, "migration_barrier_eV": {"r²SCAN": 2.82, "PBEsol": 2.82, "RPBE": 2.56}}, "lowest_route_along_[11-1]": {"hops_in_a_repeat": 11, "repeat_A": {"[1-10]": 0.0, "[11-1]": 5.18}, "highest_hop": 2, "migration_barrier_eV": {"r²SCAN": 3.73, "PBEsol": 3.74, "RPBE": 3.35}}}], "result": {"in the perfect crystal": {"migration_barrier_eV": {"r²SCAN": 3.67, "PBEsol": 3.59, "RPBE": 3.28}}, "along [1-10]": {"migration_barrier_eV": {"r²SCAN": 2.82, "PBEsol": 2.82, "RPBE": 2.56}}, "along [11-1]": {"migration_barrier_eV": {"r²SCAN": 3.73, "PBEsol": 3.74, "RPBE": 3.35}}, "segregation_energy_eV_negative_if_bound": {"r²SCAN": 0.05, "PBEsol": 0.02, "RPBE": 0.07}, "easiest_top_over_the_lowest_state_in_the_perfect_crystal_eV": {"r²SCAN": 2.87, "PBEsol": 2.84, "RPBE": 2.63}, "easiest_direction_less_the_perfect_crystal_eV": {"r²SCAN": -0.86, "PBEsol": -0.77, "RPBE": -0.72}, "agreement": "The methods agree on the sign. In r²SCAN, PBEsol and RPBE the migration barrier is lower along the boundary. They span 0.14 eV, or 16% of the largest.", "with_the_segregation_energy_counted": {"about": "That difference plus the segregation energy is the change in the activation energy of the flux that this defect carries, while it's dilute and in equilibrium with the perfect crystal. A strongly bound one soon fills its sites, and then gains less. Another defect may carry more.", "easiest_direction_less_the_perfect_crystal_eV": {"r²SCAN": -0.8, "PBEsol": -0.75, "RPBE": -0.65}, "agreement": "The methods agree on the sign. In r²SCAN, PBEsol and RPBE that flux has a lower activation energy along the boundary. They span 0.15 eV, or 19% of the largest."}, "log10_rates": {"about": "The common logarithm of (kT/h) exp(−E/kT), per second, with that migration barrier as E. The prefactor is assumed, and entropies and correlation are left out, so it may be off by a few powers of ten. It's for a defect that is already there.", "at_100_C": {"easiest direction": {"r²SCAN": -25.2, "PBEsol": -25.2, "RPBE": -21.7, "spread": 3.5}, "perfect crystal": {"r²SCAN": -36.7, "PBEsol": -35.6, "RPBE": -31.4, "spread": 5.3}}, "at_400_C": {"easiest direction": {"r²SCAN": -8.0, "PBEsol": -8.0, "RPBE": -6.0, "spread": 2.0}, "perfect crystal": {"r²SCAN": -14.3, "PBEsol": -13.7, "RPBE": -11.4, "spread": 2.9}}}}, "structures": {"of": "Ti in place of Al, with one Al vacancy, at the boundary, relaxed in r²SCAN", "cell_A": [[8.4672, 5.1851, 0.0], [-8.4672, 5.1851, 0.0], [0.0, 0.0, 24.7844]], "boundary_at_z_A": 12.39, "symbols": "Ir Ir Ir Ir Ir Ir Ir Ir Ir Ir Ir Ir Al Al Al Al Al Al Al Al Al Al Al Al Ir Ir Ir Ir Ir Ir Ir Ir Ir Ir Ir Ir Ir Ir Ir Ir Ir Ir Ir Ir Ir Ir Ir Ir Ir Ir Ir Ir Ir Ir Ir Ir Ir Ir Ir Ir Ir Ir Ir Ir Ir Ir Ir Ir Ir Ir Ir Ir Ir Ir Ir Ir Ir Ir Ir Ir Ir Ir Ir Ir Ir Ir Ir Ir Ir Ir Ir Ir Al Al Al Al Al Al Al Al Al Al Al Al Al Al Al Al Al Al Al Al Al Al Al Al Al Al Al Al Al Al Al Al Al Al Al Al Al Al Al Al Al Al Al Al Al Al Al Al Al Al Al Al Al Al Al Al Al Al Al Al Al Al Al Al Al Al Ti", "lowest_form_A": [[-2.12, 6.96, 0.0], [-4.23, 8.66, 1.37], [-4.23, 8.66, 23.42], [2.12, 1.78, 0.0], [0.0, 3.48, 1.37], [0.0, 3.48, 23.42], [2.12, 6.96, 0.0], [0.0, 8.66, 1.37], [0.0, 8.66, 23.42], [6.35, 6.96, 0.0], [4.23, 8.66, 1.37], [4.23, 8.66, 23.42], [-2.12, 9.56, 0.0], [-4.23, 6.09, 1.33], [-4.23, 6.09, 23.45], [2.12, 4.37, 0.0], [0.0, 0.9, 1.33], [0.0, 0.9, 23.45], [2.12, 9.56, 0.0], [0.0, 6.09, 1.33], [0.0, 6.09, 23.45], [6.35, 9.56, 0.0], [4.23, 6.09, 1.33], [4.23, 6.09, 23.45], [-2.12, 5.2, 2.53], [-4.23, 6.92, 3.79], [-2.12, 8.65, 4.99], [-4.24, 5.19, 6.2], [-2.1, 6.9, 7.42], [-4.24, 8.63, 8.63], [-2.12, 10.37, 9.88], [-4.22, 6.9, 11.06], [-2.0, 8.57, 12.42], [-4.22, 6.9, 13.74], [-2.13, 10.34, 14.89], [-4.24, 8.63, 16.13], [-2.11, 6.9, 17.36], [-4.24, 5.18, 18.58], [-2.12, 8.64, 19.8], [-4.23, 6.92, 21.0], [-2.12, 5.2, 22.26], [2.12, 0.02, 2.53], [-0.0, 1.74, 3.78], [2.12, 3.46, 4.99], [-0.01, -0.0, 6.2], [2.1, 1.72, 7.43], [-0.0, 3.44, 8.62], [2.12, 5.19, 9.88], [0.0, 1.72, 11.03], [2.01, 3.38, 12.42], [-0.01, 1.71, 13.76], [2.13, 5.16, 14.89], [-0.0, 3.44, 16.17], [2.11, 1.72, 17.36], [-0.0, -0.01, 18.58], [2.12, 3.46, 19.8], [0.0, 1.73, 21.0], [2.12, 0.01, 22.26], [2.12, 5.2, 2.53], [0.0, 6.92, 3.78], [2.12, 8.65, 4.98], [0.01, 5.18, 6.2], [2.13, 6.91, 7.41], [0.0, 8.62, 8.62], [2.11, 10.37, 9.86], [-0.02, 6.91, 11.04], [2.11, 8.59, 12.4], [-0.0, 6.89, 13.75], [2.12, 10.35, 14.92], [0.0, 8.62, 16.16], [2.12, 6.9, 17.36], [0.0, 5.18, 18.58], [2.12, 8.64, 19.8], [0.0, 6.92, 21.0], [2.12, 5.2, 22.26], [6.35, 5.2, 2.53], [4.23, 6.92, 3.78], [6.35, 8.65, 4.97], [4.23, 5.19, 6.2], [6.34, 6.91, 7.41], [4.24, 8.64, 8.61], [6.36, 10.36, 9.84], [4.24, 6.94, 11.03], [6.36, 8.59, 12.4], [4.24, 6.86, 13.73], [6.35, 10.34, 14.93], [4.24, 8.63, 16.16], [6.35, 6.9, 17.36], [4.23, 5.18, 18.58], [6.35, 8.64, 19.8], [4.23, 6.92, 21.0], [6.35, 5.2, 22.26], [-2.12, 7.79, 2.5], [-4.23, 9.52, 3.76], [-2.12, 6.05, 4.98], [-4.23, 7.79, 6.24], [-2.13, 9.5, 7.45], [-4.24, 6.06, 8.66], [-2.16, 7.82, 9.93], [-4.23, 9.46, 13.38], [-2.12, 7.77, 14.89], [-4.24, 6.04, 16.13], [-2.12, 9.5, 17.34], [-4.23, 7.78, 18.56], [-2.12, 6.05, 19.81], [-4.23, 9.51, 21.03], [-2.12, 7.78, 22.28], [2.12, 2.6, 2.5], [0.0, 4.33, 3.75], [2.11, 0.87, 4.98], [-0.0, 2.59, 6.2], [2.13, 4.32, 7.45], [-0.03, 0.85, 8.66], [2.15, 2.64, 9.93], [0.02, 4.3, 11.05], [2.12, 0.81, 12.38], [0.0, 4.29, 13.72], [2.12, 2.59, 14.88], [-0.02, 0.84, 16.12], [2.12, 4.31, 17.34], [0.0, 2.58, 18.58], [2.12, 0.86, 19.81], [0.0, 4.33, 21.03], [2.12, 2.6, 22.28], [2.12, 7.79, 2.5], [-0.0, 9.52, 3.75], [2.12, 6.05, 4.97], [0.0, 7.78, 6.21], [2.11, 9.51, 7.43], [0.04, 6.03, 8.66], [2.13, 7.78, 9.9], [0.0, 9.5, 11.05], [2.13, 5.97, 12.35], [0.02, 9.48, 13.72], [2.13, 7.76, 14.88], [0.02, 6.02, 16.13], [2.12, 9.5, 17.35], [0.0, 7.77, 18.58], [2.12, 6.04, 19.81], [-0.0, 9.51, 21.03], [2.12, 7.78, 22.29], [6.35, 7.79, 2.5], [4.23, 9.52, 3.75], [6.35, 6.05, 4.97], [4.23, 7.78, 6.2], [6.36, 9.5, 7.41], [4.24, 6.0, 8.7], [6.35, 7.76, 9.89], [4.22, 9.49, 11.05], [6.34, 5.97, 12.35], [4.22, 9.46, 13.72], [6.34, 7.75, 14.88], [4.24, 6.02, 16.11], [6.35, 9.49, 17.37], [4.23, 7.77, 18.58], [6.35, 6.04, 19.81], [4.23, 9.51, 21.04], [6.35, 7.78, 22.29], [-2.12, 5.98, 12.38]], "top_of_the_easiest_route_A": [[-2.12, 6.96, 0.0], [-4.23, 8.66, 1.37], [-4.23, 8.66, 23.42], [2.12, 1.78, 0.0], [0.0, 3.48, 1.37], [0.0, 3.48, 23.42], [2.12, 6.96, 0.0], [0.0, 8.66, 1.37], [0.0, 8.66, 23.42], [6.35, 6.96, 0.0], [4.23, 8.66, 1.37], [4.23, 8.66, 23.42], [-2.12, 9.56, 0.0], [-4.23, 6.09, 1.33], [-4.23, 6.09, 23.45], [2.12, 4.37, 0.0], [0.0, 0.9, 1.33], [0.0, 0.9, 23.45], [2.12, 9.56, 0.0], [0.0, 6.09, 1.33], [0.0, 6.09, 23.45], [6.35, 9.56, 0.0], [4.23, 6.09, 1.33], [4.23, 6.09, 23.45], [-2.12, 5.22, 2.52], [-4.24, 6.95, 3.77], [-2.12, 8.7, 4.94], [-4.24, 5.22, 6.18], [-2.13, 7.0, 7.34], [-4.25, 8.7, 8.6], [-2.13, 10.42, 9.85], [-4.24, 6.93, 11.01], [-2.14, 8.53, 12.38], [-4.22, 6.81, 13.72], [-2.12, 10.25, 14.94], [-4.22, 8.54, 16.18], [-2.11, 6.84, 17.36], [-4.23, 5.12, 18.59], [-2.11, 8.6, 19.81], [-4.23, 6.89, 21.01], [-2.12, 5.18, 22.26], [2.11, 0.03, 2.52], [-0.0, 1.77, 3.78], [2.11, 3.5, 4.98], [-0.01, 0.06, 6.19], [2.1, 1.78, 7.42], [-0.02, 3.52, 8.62], [2.1, 5.24, 9.88], [-0.02, 1.79, 11.05], [2.14, 3.37, 12.44], [0.01, 1.57, 13.78], [2.12, 5.07, 14.96], [0.02, 3.34, 16.21], [2.13, 1.65, 17.38], [0.0, -0.06, 18.6], [2.12, 3.41, 19.81], [0.0, 1.7, 21.01], [2.12, -0.0, 22.26], [2.12, 5.21, 2.52], [-0.0, 6.95, 3.77], [2.11, 8.68, 4.97], [0.0, 5.24, 6.18], [2.11, 6.96, 7.4], [0.0, 8.72, 8.59], [2.12, 10.41, 9.87], [0.06, 7.1, 10.96], [2.16, 8.58, 12.41], [-0.0, 6.74, 13.69], [2.13, 10.26, 14.92], [0.0, 8.54, 16.16], [2.12, 6.84, 17.38], [0.0, 5.12, 18.59], [2.12, 8.6, 19.81], [0.0, 6.89, 21.01], [2.12, 5.18, 22.26], [6.35, 5.22, 2.51], [4.23, 6.95, 3.77], [6.34, 8.68, 4.96], [4.22, 5.23, 6.19], [6.33, 6.96, 7.42], [4.24, 8.69, 8.61], [6.31, 10.51, 9.66], [4.26, 6.95, 11.04], [6.3, 8.31, 12.6], [4.19, 6.78, 13.79], [6.37, 10.25, 14.92], [4.23, 8.55, 16.18], [6.35, 6.83, 17.4], [4.24, 5.12, 18.6], [6.35, 8.6, 19.81], [4.24, 6.89, 21.01], [6.35, 5.18, 22.26], [-2.12, 7.8, 2.49], [-4.24, 9.54, 3.75], [-2.12, 6.1, 4.95], [-4.24, 7.83, 6.19], [-2.12, 9.56, 7.42], [-4.28, 6.12, 8.62], [-2.13, 7.85, 9.89], [-4.26, 9.51, 11.06], [-4.24, 9.38, 13.73], [-2.1, 7.64, 14.83], [-4.21, 5.95, 16.11], [-2.11, 9.43, 17.36], [-4.23, 7.71, 18.59], [-2.11, 6.0, 19.81], [-4.23, 9.48, 21.04], [-2.12, 7.77, 22.29], [2.11, 2.62, 2.5], [-0.0, 4.36, 3.74], [2.11, 0.9, 4.97], [-0.01, 2.65, 6.23], [2.1, 4.37, 7.45], [-0.0, 0.93, 8.67], [2.08, 2.67, 9.95], [2.12, 0.79, 12.39], [0.08, 4.09, 13.82], [2.16, 2.47, 14.88], [0.01, 0.75, 16.15], [2.13, 4.24, 17.36], [0.01, 2.53, 18.61], [2.12, 0.82, 19.82], [0.0, 4.3, 21.04], [2.12, 2.58, 22.29], [2.12, 7.8, 2.5], [-0.0, 9.55, 3.74], [2.12, 6.09, 4.96], [-0.01, 7.84, 6.19], [2.11, 9.56, 7.43], [0.02, 6.1, 8.64], [2.17, 7.83, 9.88], [-0.0, 9.61, 11.05], [2.1, 5.94, 12.37], [0.0, 9.33, 13.72], [2.1, 7.67, 14.87], [0.0, 5.95, 16.12], [2.12, 9.43, 17.36], [0.0, 7.71, 18.59], [2.12, 6.0, 19.82], [0.0, 9.48, 21.04], [2.12, 7.77, 22.29], [6.35, 7.8, 2.49], [4.23, 9.54, 3.74], [6.34, 6.09, 4.97], [4.23, 7.82, 6.2], [6.36, 9.54, 7.37], [4.2, 6.09, 8.67], [6.38, 7.91, 9.96], [4.35, 9.55, 11.09], [6.33, 5.84, 12.4], [4.26, 9.4, 13.74], [6.35, 7.65, 14.98], [4.23, 5.95, 16.15], [6.36, 9.44, 17.34], [4.23, 7.72, 18.59], [6.35, 6.0, 19.83], [4.24, 9.48, 21.04], [6.35, 7.77, 22.29], [-1.09, 5.09, 11.78]]}, "run_times": ["search for forms and paths on the learned potential PET-MAD (159 atoms): 998 s on 16 vCPUs (AMD EPYC).", "force constants on the learned potential PET-MAD, from which DFT's optimiser starts, 5 runs (159 atoms): 58 to 188 s each on 8 vCPUs (AMD EPYC, Intel Xeon).", "r²SCAN relaxations of forms, paths and saddles in the DFT code, 5 runs (159 atoms): 25 to 124 s each on one H100.", "search for forms and paths on the learned potential PET-MAD, 7 runs (127 to 159 atoms): 3 to 141 s each on 8 vCPUs (AMD EPYC, Intel Xeon).", "r²SCAN single point, with a search for lower electronic states, in the DFT code, 12 runs (127 to 159 atoms): 37 to 57 s each on one H100.", "PBEsol stresses of the perfect crystal, for its lattice, in the DFT code (2 atoms): 8 s on 16 vCPUs (AMD EPYC).", "PBEsol single point, with a search for lower electronic states, in the DFT code, 7 runs (127 to 159 atoms): 18 to 24 s each on one H100.", "RPBE stresses of the perfect crystal, for its lattice, in the DFT code (2 atoms): 8 s on 16 vCPUs (AMD EPYC).", "RPBE single point, with a search for lower electronic states, in the DFT code, 7 runs (127 to 159 atoms): 18 to 24 s each on one H100.", "r²SCAN single point, with a search for lower electronic states, in the DFT code, 2 runs (128 to 160 atoms): 322 to 694 s each on 16 vCPUs (AMD EPYC).", "PBEsol single point, with a search for lower electronic states, in the DFT code, 2 runs (128 to 160 atoms): 93 to 241 s each on 16 vCPUs (AMD EPYC).", "RPBE single point, with a search for lower electronic states, in the DFT code, 2 runs (128 to 160 atoms): 83 to 266 s each on 16 vCPUs (AMD EPYC).", "r²SCAN relaxations of forms, paths and saddles in the DFT code, 5 runs (127 atoms): 288 to 1,430 s each on 8 vCPUs (AMD EPYC 9755, Intel Xeon 6975P-C, Intel Xeon Platinum 8488C)."]}